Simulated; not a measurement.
{"material": "C2/c Y₂MoO₆(100) on R-3m CdCN₂(01-12)", "family": "junctions of semiconductors and insulators", "design": {"substrate": "CdCN2", "film": "Y2MoO6", "fit": 1}, "method": "One abrupt interface between two stoichiometric slabs in vacuum, at 0 K, with the film strained to the substrate. Indices are on the axes of each space group's standard setting. Each crystal was relaxed beforehand in r²SCAN+rVV10 in VASP. The learned potential PET-MAD ranked its faces and endings, and with D3 chose the arrangement, and but for magnetic metals and some other magnets set the film's thinning and inner displacements and each slab's far face, which DFT holds as they are. r²SCAN+rVV10 in our DFT code (PAW, 480 eV, dipole correction) relaxed up to 6 Å on each side of the interface, and the same atoms of each slab alone, for up to three pairs of endings. The values are those of the pair with the highest work of separation less the cost of its two cuts, which is the potential's less what the bare slabs gain in DFT. Band edges are those of the unstrained bulk crystals in HSE06, plus any spin–orbit shift from r²SCAN in VASP, lined up by the atoms' potentials in each slab's middle, and followed to the interface along any field there.", "check_against_measurements": {"summary": "The valence offsets were compared with published measurements on 103 pairs, whatever face was measured, and the conduction offsets on 40, many of them derived from measured gaps. They were 0.91 and 0.93 eV off (root mean square). Half of the valence offsets were within 0.38 eV, but 19 missed by over 1 eV, and the worst by 3.9 eV. Sorted afterwards, those with a face that is said to be made neutral by a partly filled plane, or with a warning of a field, did no better than predicting no change, and those with a gap of over 6 eV were about 1.2 eV off. The work and the dipole are unchecked. About a fifth of the library was added after this comparison: most of its magnets, ordered alloys and semimetals, every crystal of over 24 atoms, and those with Pr, Nd or a noble gas.", "properties": {"valence offset": {"bar": "missed, with a mean error in a change of 0.92 eV, against a bar of 0.35 and 1.76 for predicting no change", "least_change_taken_as_resolved": "0.95 eV"}, "conduction offset": {"bar": "missed, with a mean error in a change of 0.70 eV, against a bar of 0.35 and 1.42 for predicting no change", "least_change_taken_as_resolved": "0.95 eV"}}}, "known_limit": "Our DFT code often warns that a k-mesh, which is shifted off Γ, lacks the crystal's symmetry. For 107 bulk crystals with that warning, the HSE06 gaps were within 0.1 eV of VASP's. Its effect on the slabs is untested.", "warnings": ["Only those faces of Y₂MoO₆ that have small cells were tried, so it may have one of lower energy.", "Nothing tests how far the two crystals would react in time, or whether this interface could be grown. Other faces, endings or oxygen contents can give very different values."], "caution": "Some of these results are doubtful; see the notes after them.", "substrate": {"formula": "CdCN2", "space_group": "R-3m", "lattice_lengths_A": [3.533, 3.533, 14.586], "face": "(01-12)", "cells_in_the_ending": 1, "outer_planes_before_relaxing": "N, CdC at 0.5 Å, N at 1.0 Å, N at 2.8 Å", "on_the_relaxed_bare_face": "each element's outermost atom lies at a depth of 0.0 Å for N, 0.3 Å for C and 0.4 Å for Cd", "hse06_gap_eV": 3.6, "r2scan_rvv10_gap_without_spin_orbit_coupling_eV": 2.73, "spin_orbit_coupling_included": true, "bare_ionisation_energy_eV": 5.71, "bare_electron_affinity_eV": 2.11}, "film": {"formula": "Y2MoO6", "space_group": "C2/c", "lattice_lengths_A": [16.307, 10.98, 5.335], "face": "(100)", "cells_in_the_ending": 1, "outer_planes_before_relaxing": "O₄, Y₂Mo₂ at 1.1 Å, O₄ at 2.1 Å, O₄ at 2.5 Å", "on_the_relaxed_bare_face": "each element's outermost atom lies at a depth of 0.0 Å for O, 1.1 Å for Mo and 1.2 Å for Y", "note": "The lattice lengths are the unstrained crystal's, and the bare levels the strained film's.", "hse06_gap_eV": 3.33, "r2scan_rvv10_gap_without_spin_orbit_coupling_eV": 2.3, "spin_orbit_coupling_included": true, "bare_ionisation_energy_eV": 6.77, "bare_electron_affinity_eV": 3.44}, "fit": "1 cell of Y₂MoO₆(100) on 3 of CdCN₂(01-12), with [001] along [01-1-1], in 55.9 Å² and 192 atoms; the film is strained by −1.2% and −3.5% in the plane and +1.7% along its normal", "values": {"valence_offset_eV": -0.33, "conduction_offset_eV": -0.59, "work_of_separation_J_per_m2": 0.85, "shortest_distance_across_A": 2.24, "interface_dipole_eV": 0.74, "alignment": "staggered (type II), with the lower conduction edge in Y₂MoO₆ and the higher valence edge in CdCN₂"}, "standard_errors": {}, "definitions": {"valence_offset_eV": "The film's valence edge less the substrate's.", "conduction_offset_eV": "The film's conduction edge less the substrate's.", "work_of_separation_J_per_m2": "The energy to part the interface into two relaxed slabs, with the film still strained.", "shortest_distance_across_A": "The shortest distance between an atom of the substrate and one of the film.", "interface_dipole_eV": "How far joining raises the film's levels against the substrate's, from where a common vacuum level puts them."}, "search": ["the learned potential PET-MAD, with D3's dispersion, relaxed 32 placings, and has a work of separation of 0.81 J/m² for this one", "CdCN₂ ends, before relaxing and in one cell of its face, in N, CdC at 0.5 Å, N at 1.0 Å, N at 2.8 Å", "Y₂MoO₆ ends, before relaxing and in one cell of its face, in O₄, Y₂Mo₂ at 1.1 Å, O₄ at 2.1 Å, O₄ at 2.5 Å"], "other_endings": [], "bonding": "shortest distance across 2.24 Å (O–Cd, the film's atom first); contacts within 1.17 times their covalent radii and 0.7 Å of both atoms' shortest: O–Cd 3.6 per nm² at 2.24–2.28 Å, Y–N 7.2 per nm² at 2.58–2.97 Å, Y–C 1.8 per nm² at 3.05 Å", "structure": {"cell_A": [[0.0, 5.273, 0.0], [-10.599, 0.0, 0.0], [0.0, 0.0, 56.0]], "symbols": "N Cd C N N Cd C N N Cd C N N Cd C N N Cd C N N Cd C N N Cd C N N Cd C N N Cd C N N Cd C N N Cd C N N Cd C N N Cd C N N Cd C N N Cd C N N Cd C N N Cd C N N Cd C N N Cd C N N Cd C N N Cd C N O O O O Y Y Mo Mo O O O O O O O O Y Y Y Y O O O O O O O O Mo Mo Y Y O O O O O O O O Y Y Mo Mo O O O O O O O O Y Y Y Y O O O O O O O O Mo Mo Y Y O O O O O O O O Y Y Mo Mo O O O O O O O O Y Y Y Y O O O O O O O O Mo Mo Y Y O O O O", "substrate_atoms": 84, "positions_from_the_learned_potential_A": [[-5.3, 1.88, 6.81], [-7.06, 3.27, 7.21], [-5.3, 0.7, 7.12], [-5.3, 4.78, 7.46], [-3.53, 3.13, 9.56], [-5.3, 4.62, 9.9], [-7.07, 1.98, 9.97], [-7.06, 0.82, 10.38], [-5.3, 4.31, 12.26], [-7.07, 0.54, 12.74], [-5.3, 3.17, 12.74], [-5.3, 2.04, 13.21], [-3.53, 0.22, 15.08], [-5.3, 1.72, 15.56], [-7.07, 4.36, 15.56], [-7.07, 3.22, 16.03], [-5.3, 1.4, 17.9], [-7.07, 2.91, 18.38], [-5.3, 0.27, 18.38], [-5.3, 4.41, 18.85], [-3.52, 2.64, 20.69], [-5.3, 4.09, 21.18], [-7.15, 1.49, 21.28], [-7.16, 0.37, 21.78], [-5.36, 3.8, 23.46], [-6.94, 0.22, 24.06], [-5.28, 2.7, 23.99], [-5.21, 1.6, 24.54], [-1.76, 1.88, 6.81], [-3.53, 3.27, 7.21], [-1.76, 0.7, 7.12], [-1.76, 4.78, 7.46], [-0.0, 3.13, 9.56], [-1.77, 4.62, 9.9], [-3.53, 1.98, 9.97], [-3.53, 0.82, 10.38], [-1.77, 4.31, 12.26], [-3.53, 0.54, 12.74], [-1.77, 3.17, 12.74], [-1.77, 2.04, 13.21], [-0.0, 0.22, 15.08], [-1.77, 1.72, 15.56], [-3.53, 4.36, 15.56], [-3.53, 3.22, 16.03], [-1.77, 1.4, 17.9], [-3.53, 2.91, 18.38], [-1.77, 0.27, 18.38], [-1.77, 4.41, 18.85], [-10.56, 2.59, 20.8], [-1.77, 4.19, 21.18], [-3.58, 1.49, 21.11], [-3.63, 0.34, 21.53], [-1.81, 3.96, 23.46], [-3.56, 0.08, 24.01], [-1.81, 2.72, 23.63], [-1.81, 1.53, 23.68], [-8.83, 1.88, 6.81], [-10.6, 3.27, 7.21], [-8.83, 0.7, 7.12], [-8.83, 4.78, 7.46], [-7.07, 3.13, 9.56], [-8.83, 4.62, 9.9], [-0.0, 1.98, 9.97], [-10.6, 0.82, 10.38], [-8.83, 4.31, 12.26], [0.0, 0.54, 12.74], [-8.83, 3.17, 12.74], [-8.83, 2.04, 13.21], [-7.07, 0.22, 15.08], [-8.83, 1.72, 15.56], [0.0, 4.36, 15.56], [-10.6, 3.22, 16.03], [-8.83, 1.4, 17.9], [0.0, 2.91, 18.38], [-8.83, 0.27, 18.38], [-8.83, 4.41, 18.85], [-7.13, 2.61, 20.78], [-8.83, 4.14, 21.12], [-10.48, 1.47, 21.29], [-10.42, 0.34, 21.78], [-8.75, 4.27, 24.84], [-0.2, 0.04, 24.17], [-8.4, 3.1, 25.08], [-7.99, 2.0, 25.4], [-1.96, 1.9, 49.18], [-2.59, 4.53, 49.18], [-10.38, 3.66, 49.18], [-4.77, 1.02, 49.19], [-9.04, 5.11, 48.0], [-6.11, 2.47, 48.0], [-0.93, 2.77, 48.14], [-3.62, 0.13, 48.14], [-10.54, 1.45, 47.33], [-4.6, 4.08, 47.33], [-7.75, 1.33, 47.14], [-7.4, 3.97, 47.14], [-1.92, 3.52, 46.8], [-2.63, 0.89, 46.81], [-10.04, 4.12, 46.52], [-5.11, 1.47, 46.53], [-6.4, 5.26, 45.54], [-8.74, 2.63, 45.54], [-0.92, 0.03, 45.54], [-3.63, 2.67, 45.54], [-5.06, 3.89, 44.38], [-10.09, 1.27, 44.38], [-2.56, 4.4, 44.23], [-1.99, 1.77, 44.24], [-7.38, 1.35, 44.14], [-7.76, 3.99, 44.14], [-4.62, 1.16, 43.88], [-10.52, 3.82, 43.87], [-3.76, 5.06, 43.09], [-0.79, 2.44, 43.11], [-6.34, 2.78, 42.88], [-8.81, 0.15, 42.88], [-4.48, 3.86, 41.92], [-0.1, 1.24, 41.92], [-2.78, 0.61, 41.83], [-1.76, 3.24, 41.83], [-7.07, 4.55, 41.37], [-8.08, 1.91, 41.37], [-5.37, 1.29, 41.28], [-9.74, 3.92, 41.28], [-3.51, 2.37, 40.32], [-1.04, 5.01, 40.32], [-6.09, 0.1, 40.1], [-9.06, 2.72, 40.09], [-5.23, 3.99, 39.32], [-9.94, 1.34, 39.32], [-2.47, 3.8, 39.09], [-2.08, 1.16, 39.1], [-7.28, 0.72, 38.93], [-7.87, 3.37, 38.93], [-4.8, 1.27, 38.83], [-10.36, 3.9, 38.83], [-1.12, 2.52, 37.66], [-3.43, 5.16, 37.66], [-6.15, 2.53, 37.66], [-9.01, 5.15, 37.66], [-10.36, 1.14, 36.49], [-4.79, 3.78, 36.49], [-7.88, 1.68, 36.39], [-7.28, 4.31, 36.39], [-2.08, 3.88, 36.23], [-2.47, 1.25, 36.23], [-9.92, 3.69, 36.01], [-5.22, 1.07, 36.0], [-9.06, 2.31, 35.22], [-6.09, 4.96, 35.23], [-1.04, 0.03, 35.0], [-3.51, 2.67, 35.0], [-9.77, 1.11, 34.04], [-5.4, 3.76, 34.05], [-8.08, 3.13, 33.95], [-7.06, 0.49, 33.95], [-1.77, 1.8, 33.5], [-2.78, 4.43, 33.49], [-0.07, 3.81, 33.41], [-4.45, 1.17, 33.4], [-8.81, 4.9, 32.44], [-6.34, 2.26, 32.45], [-0.79, 2.62, 32.23], [-3.76, 5.24, 32.22], [-10.52, 1.24, 31.47], [-4.64, 3.85, 31.48], [-7.77, 1.06, 31.2], [-7.38, 3.69, 31.19], [-1.99, 3.29, 31.1], [-2.56, 0.64, 31.09], [-10.09, 3.79, 30.92], [-5.07, 1.13, 30.96], [-6.42, 5.04, 29.79], [-8.73, 2.42, 29.77], [-0.89, 5.04, 29.76], [-3.67, 2.41, 29.82], [-5.07, 3.62, 28.69], [-10.08, 1.03, 28.68], [-2.64, 4.18, 28.61], [-1.97, 1.53, 28.59], [-7.39, 1.12, 28.32], [-7.75, 3.76, 28.21], [-4.65, 1.02, 28.1], [-10.55, 3.65, 27.87], [-3.79, 4.89, 27.37], [-0.95, 2.25, 27.27], [-6.22, 2.53, 27.21], [-8.91, 0.02, 27.22], [-4.95, 4.17, 26.19], [-0.03, 1.19, 26.11], [-2.73, 0.34, 26.19], [-2.12, 3.0, 26.27]], "relaxed_positions_A": [[-5.3, 1.88, 6.81], [-7.06, 3.27, 7.21], [-5.3, 0.7, 7.12], [-5.3, 4.78, 7.46], [-3.53, 3.13, 9.56], [-5.3, 4.62, 9.9], [-7.07, 1.98, 9.97], [-7.06, 0.82, 10.38], [-5.3, 4.31, 12.26], [-7.07, 0.54, 12.74], [-5.3, 3.17, 12.74], [-5.3, 2.04, 13.21], [-3.53, 0.22, 15.08], [-5.3, 1.72, 15.56], [-7.07, 4.36, 15.56], [-7.07, 3.22, 16.03], [-5.3, 1.4, 17.9], [-7.07, 2.91, 18.38], [-5.3, 0.27, 18.38], [-5.3, 4.41, 18.85], [-3.5, 2.64, 20.67], [-5.28, 4.08, 21.19], [-7.13, 1.48, 21.3], [-7.12, 0.36, 21.81], [-5.28, 3.8, 23.45], [-6.85, 0.16, 24.13], [-5.23, 2.7, 23.99], [-5.18, 1.62, 24.57], [-1.76, 1.88, 6.81], [-3.53, 3.27, 7.21], [-1.76, 0.7, 7.12], [-1.76, 4.78, 7.46], [-0.0, 3.13, 9.56], [-1.77, 4.62, 9.9], [-3.53, 1.98, 9.97], [-3.53, 0.82, 10.38], [-1.77, 4.31, 12.26], [-3.53, 0.54, 12.74], [-1.77, 3.17, 12.74], [-1.77, 2.04, 13.21], [0.0, 0.22, 15.08], [-1.77, 1.72, 15.56], [-3.53, 4.36, 15.56], [-3.53, 3.22, 16.03], [-1.77, 1.4, 17.9], [-3.53, 2.91, 18.38], [-1.77, 0.27, 18.38], [-1.77, 4.41, 18.85], [-10.53, 2.59, 20.77], [-1.75, 4.19, 21.18], [-3.56, 1.48, 21.09], [-3.62, 0.33, 21.51], [-1.75, 3.96, 23.44], [-3.51, 0.09, 24.0], [-1.76, 2.72, 23.58], [-1.76, 1.53, 23.63], [-8.83, 1.88, 6.81], [-10.6, 3.27, 7.21], [-8.83, 0.7, 7.12], [-8.83, 4.78, 7.46], [-7.07, 3.13, 9.56], [-8.83, 4.62, 9.9], [-0.0, 1.98, 9.97], [-10.6, 0.82, 10.38], [-8.83, 4.31, 12.26], [0.0, 0.54, 12.74], [-8.83, 3.17, 12.74], [-8.83, 2.04, 13.21], [-7.07, 0.22, 15.08], [-8.83, 1.72, 15.56], [0.0, 4.36, 15.56], [-10.6, 3.22, 16.03], [-8.83, 1.4, 17.9], [0.0, 2.91, 18.38], [-8.83, 0.27, 18.38], [-8.83, 4.41, 18.85], [-7.12, 2.59, 20.78], [-8.8, 4.13, 21.14], [-10.44, 1.46, 21.25], [-10.37, 0.33, 21.73], [-8.71, 4.25, 24.8], [-0.15, 0.05, 24.14], [-8.39, 3.06, 25.05], [-8.02, 1.95, 25.36], [-2.01, 1.88, 49.15], [-2.63, 4.51, 49.15], [-10.42, 3.65, 49.15], [-4.81, 1.0, 49.16], [-9.08, 5.09, 47.96], [-6.16, 2.45, 47.97], [-0.97, 2.75, 48.11], [-3.67, 0.11, 48.11], [-10.58, 1.43, 47.3], [-4.65, 4.06, 47.3], [-7.79, 1.31, 47.1], [-7.44, 3.95, 47.1], [-1.97, 3.5, 46.77], [-2.67, 0.87, 46.77], [-10.08, 4.1, 46.49], [-5.15, 1.46, 46.5], [-6.45, 5.24, 45.51], [-8.79, 2.61, 45.51], [-0.97, 0.01, 45.5], [-3.68, 2.65, 45.51], [-5.11, 3.88, 44.35], [-10.14, 1.26, 44.34], [-2.6, 4.38, 44.2], [-2.04, 1.75, 44.21], [-7.43, 1.33, 44.1], [-7.81, 3.97, 44.1], [-4.67, 1.15, 43.85], [-10.56, 3.8, 43.84], [-3.81, 5.04, 43.06], [-0.84, 2.42, 43.07], [-6.39, 2.76, 42.84], [-8.86, 0.13, 42.84], [-4.52, 3.84, 41.88], [-0.15, 1.22, 41.89], [-2.83, 0.59, 41.79], [-1.81, 3.22, 41.79], [-7.12, 4.53, 41.34], [-8.13, 1.89, 41.33], [-5.42, 1.27, 41.25], [-9.79, 3.9, 41.24], [-3.56, 2.36, 40.28], [-1.09, 4.99, 40.29], [-6.13, 0.08, 40.07], [-9.11, 2.7, 40.06], [-5.28, 3.98, 39.28], [-9.98, 1.32, 39.29], [-2.52, 3.78, 39.06], [-2.13, 1.14, 39.06], [-7.32, 0.7, 38.89], [-7.92, 3.35, 38.9], [-4.84, 1.26, 38.8], [-10.41, 3.88, 38.8], [-1.17, 2.5, 37.63], [-3.47, 5.14, 37.63], [-6.19, 2.51, 37.62], [-9.05, 5.13, 37.63], [-10.41, 1.12, 36.46], [-4.84, 3.76, 36.45], [-7.92, 1.66, 36.36], [-7.33, 4.29, 36.36], [-2.13, 3.86, 36.19], [-2.52, 1.23, 36.19], [-9.97, 3.67, 35.97], [-5.27, 1.06, 35.96], [-9.11, 2.29, 35.19], [-6.14, 4.94, 35.2], [-1.09, 0.01, 34.97], [-3.56, 2.65, 34.97], [-9.82, 1.09, 34.01], [-5.45, 3.74, 34.01], [-8.13, 3.11, 33.92], [-7.11, 0.47, 33.92], [-1.82, 1.78, 33.46], [-2.83, 4.41, 33.46], [-0.12, 3.79, 33.37], [-4.49, 1.15, 33.37], [-8.86, 4.88, 32.41], [-6.39, 2.24, 32.41], [-0.84, 2.6, 32.19], [-3.81, 5.22, 32.19], [-10.56, 1.23, 31.43], [-4.69, 3.84, 31.43], [-7.82, 1.03, 31.17], [-7.44, 3.66, 31.17], [-2.04, 3.28, 31.07], [-2.6, 0.63, 31.06], [-10.14, 3.78, 30.88], [-5.11, 1.11, 30.93], [-6.47, 5.03, 29.77], [-8.78, 2.4, 29.75], [-0.94, 5.02, 29.72], [-3.71, 2.4, 29.79], [-5.12, 3.62, 28.65], [-10.14, 1.01, 28.65], [-2.71, 4.17, 28.57], [-2.02, 1.52, 28.57], [-7.44, 1.1, 28.3], [-7.8, 3.74, 28.2], [-4.69, 1.04, 28.09], [-10.61, 3.64, 27.83], [-3.9, 4.87, 27.36], [-1.0, 2.21, 27.24], [-6.28, 2.52, 27.18], [-8.96, 0.0, 27.19], [-5.17, 4.27, 26.2], [-0.07, 1.16, 26.08], [-2.8, 0.23, 26.16], [-2.18, 2.91, 26.23]], "largest_force_eV_per_A": 0.081}, "notes_on_the_results": {"warnings": ["The joined cell has rearranged, moving an atom of N in CdCN₂ by 1.3 Å, and another search could end elsewhere."]}, "run_times": ["structure search with the learned potential PET-MAD and D3 (192 atoms): 633 s on 16 vCPUs (AMD EPYC).", "r²SCAN+rVV10 potentials and edges of a bulk crystal in our DFT code, 2 runs (4 to 36 atoms): 4 to 29 s each on 16 vCPUs (AMD EPYC, Intel Xeon).", "HSE06 band edges of a bulk crystal in our DFT code (4 atoms): 6 s on 16 vCPUs (AMD EPYC).", "HSE06 band edges of a bulk crystal in our DFT code (36 atoms): 14 s on 60 vCPUs (AMD EPYC).", "r²SCAN+rVV10 relaxation of a slab in our DFT code, 3 runs (84 to 192 atoms): 51 to 1,171 s each on 16 vCPUs (AMD EPYC, Intel Xeon).", "r²SCAN+rVV10 single point of a slab in our DFT code, 3 runs (84 to 192 atoms): 22 to 181 s each on 16 vCPUs (AMD EPYC, Intel Xeon)."]}